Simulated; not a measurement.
{"material": "Fm-3m CoSi₂(110) on I-42d AgInTe₂(110)", "family": "metals on semiconductors and insulators", "design": {"substrate": "AgInTe2", "film": "CoSi2", "fit": 1}, "method": "One abrupt interface between two stoichiometric slabs in vacuum, at 0 K, with the film strained to the substrate. Indices are on the axes of each space group's standard setting. Each crystal was relaxed beforehand in r²SCAN+rVV10 in VASP. The learned potential PET-MAD ranked its faces and endings, and with D3 chose the arrangement, and but for magnetic metals and some other magnets set the film's thinning and inner displacements and each slab's far face, which DFT holds as they are. r²SCAN+rVV10 in our DFT code (PAW, 480 eV, dipole correction) relaxed up to 6 Å on each side of the interface, and the same atoms of each slab alone, for up to three pairs of endings. The values are those of the pair with the highest work of separation less the cost of its two cuts, which is the potential's less what the bare slabs gain in DFT. Band edges are those of the unstrained bulk crystals in HSE06, plus any spin–orbit shift from r²SCAN in VASP, lined up by the atoms' potentials in each slab's middle, and followed to the interface along any field there.", "check_against_measurements": {"summary": "The barriers were compared with published measurements on 249 pairs, whatever face was measured and with a pair's two barriers related by its measured gap, and were 0.45 eV off for electrons and 0.53 for holes (root mean square), with the largest misses on wide gaps. Their differences between two substrates under one metal beat predicting none, though for electrons only narrowly without the gaps of over 5 eV, but those between two metals on one substrate didn't: they were 0.44 eV off against 0.38, though 70% of those measured at 0.2 eV or more had the right sign. The works were compared with those of 62 pairs, mostly from liquid drops on ceramics or glass and then raised by 28% (the median by which the solid metals' calculated surface energies exceed their liquids' measured surface tensions), and were 0.76 J/m² too high on average, most of all on nitrides, SiC and diamond, and their differences were worse than predicting none (1.04 against 0.54 J/m²). The dipole is unchecked. Where two metals' barriers were calculated to differ by 0.65 eV or more, the measured difference was typically a third of that, so a ranking of metals is the calculation's, and may not hold in real contacts. The 25 electron barriers that were calculated at 0.6 eV or less, with 1.5 eV or more for holes, were 0.5 eV too low on average. About a fifth of the library was added after this comparison: most of its magnets, ordered alloys and semimetals, every crystal of over 24 atoms, and those with Pr, Nd or a noble gas. Eleven electron barriers with those metals, seven of them Cr's, were then 0.77 eV off, or 0.43 without Cr on BN, which was 2.2 eV too low. Three more were stopped unfinished.", "properties": {"electron barrier": {"bar": "missed, with an error in a change of substrate of 0.63 eV, against a bar of 0.40 and 1.31 for predicting no change", "least_change_taken_as_resolved": "0.65 eV"}, "hole barrier": {"bar": "missed, with an error in a change of substrate of 0.80 eV, against a bar of 0.40 and 1.71 for predicting no change", "least_change_taken_as_resolved": "0.8 eV"}}, "failed": {"a barrier's change between two metals on one substrate": "an error of 0.44 eV, against a bar of 0.40 and 0.38 for predicting no change", "work of separation": "an error in a change of 1.04 J/m², against a bar of 0.45 and 0.54 for predicting no change"}}, "known_limit": "Against measurements of liquid metals on crystals with a gap, this method's works of separation did worse than predicting no change. They are those of ideal, clean faces, and can be many times the measured ones, above all on diamond, SiC and nitrides. Our DFT code often warns that a k-mesh, which is shifted off Γ, lacks the crystal's symmetry. For 107 bulk crystals with that warning, the HSE06 gaps were within 0.1 eV of VASP's. Its effect on the slabs is untested.", "warnings": ["Nothing tests how far the two crystals would react in time, or whether this interface could be grown. Other faces, endings or oxygen contents can give very different values."], "caution": "Some of these results are doubtful; see the notes after them.", "substrate": {"formula": "AgInTe2", "space_group": "I-42d", "lattice_lengths_A": [6.496, 6.496, 12.691], "face": "(110)", "cells_in_the_ending": 1, "outer_planes_before_relaxing": "AgInTe₂, AgInTe₂ at 2.3 Å", "on_the_relaxed_bare_face": "each element's outermost atom lies at a depth of 0.0 Å for Te, 1.1 Å for In and 1.2 Å for Ag", "hse06_gap_eV": 0.8, "r2scan_rvv10_gap_without_spin_orbit_coupling_eV": 0.55, "spin_orbit_coupling_included": true, "bare_ionisation_energy_eV": 5.23, "bare_electron_affinity_eV": 4.44}, "film": {"formula": "CoSi2", "space_group": "Fm-3m", "lattice_lengths_A": [5.308, 5.308, 5.308], "face": "(110)", "cells_in_the_ending": 1, "outer_planes_before_relaxing": "CoSi₂, CoSi₂ at 1.9 Å", "on_the_relaxed_bare_face": "each element's outermost atom lies at a depth of 0.0 Å for Co and 0.1 Å for Si", "note": "The lattice lengths are the unstrained crystal's, and the bare levels the strained film's.", "bare_work_function_eV": 5.09}, "fit": "6 cells of CoSi₂(110) on 2 of AgInTe₂(110), with [1-1-1] along [1-10], in 116.6 Å² and 206 atoms; the film is strained by −0.1% and −2.4% in the plane and +1.1% along its normal", "values": {"electron_barrier_eV": 0.19, "hole_barrier_eV": 0.61, "work_of_separation_J_per_m2": 1.27, "shortest_distance_across_A": 2.49, "interface_dipole_eV": 0.46}, "standard_errors": {"electron_barrier_eV": 0.2, "hole_barrier_eV": 0.2, "interface_dipole_eV": 0.2}, "definitions": {"electron_barrier_eV": "The substrate's conduction edge less the Fermi level.", "hole_barrier_eV": "The Fermi level less the substrate's valence edge.", "work_of_separation_J_per_m2": "The energy to part the interface into two relaxed slabs, with the film still strained.", "shortest_distance_across_A": "The shortest distance between an atom of the substrate and one of the film.", "interface_dipole_eV": "How far joining raises the film's levels against the substrate's, from where a common vacuum level puts them.", "standard_errors": "Rough allowances for tied endings, a field in a slab, charge in r²SCAN's bands or a semimetal's gap on the k-mesh. They aren't statistical, and leave out the method's own error."}, "search": ["the learned potential PET-MAD, with D3's dispersion, relaxed 32 placings, and has a work of separation of 1.27 J/m² for this one", "AgInTe₂ ends, before relaxing and in one cell of its face, in AgInTe₂, AgInTe₂ at 2.3 Å", "CoSi₂ ends, before relaxing and in one cell of its face, in CoSi₂, CoSi₂ at 1.9 Å"], "other_endings": [], "bonding": "shortest distance across 2.49 Å (Co–In, the film's atom first); contacts within 1.17 times their covalent radii and 0.7 Å of both atoms' shortest: Co–In 2.6 per nm² at 2.49–2.89 Å, Co–Te 3.4 per nm² at 2.51–2.60 Å, Co–Ag 2.6 per nm² at 2.56–2.89 Å, Si–Ag 5.1 per nm² at 2.65–2.79 Å, Si–Te 3.4 per nm² at 2.67–2.87 Å, Si–In 4.3 per nm² at 2.77–2.85 Å", "structure": {"cell_A": [[5.388, 7.442, 0.0], [-10.28, 7.442, 0.0], [0.0, 0.0, 48.0]], "symbols": "Te Ag In Te Te Ag In Te Te Ag In Te Te Ag In Te Te Ag In Te Te Ag In Te Te Ag In Te Te Ag In Te Te Ag In Te Te Ag In Te Te Ag In Te Te Ag In Te Te Ag In Te Te Ag In Te Te Ag In Te Te Ag In Te Te Ag In Te Te Ag In Te Te Ag In Te Te Ag In Te Co Si Si Co Si Si Co Si Si Co Si Si Co Si Si Co Si Si Co Si Si Co Si Si Co Si Si Co Si Si Co Si Si Co Si Si Co Si Si Co Si Si Co Si Si Co Si Si Co Si Si Co Si Si Co Si Si Co Si Si Co Si Si Co Si Si Co Si Si Co Si Si Co Si Si Co Si Si Co Si Si Co Si Si Co Si Si Co Si Si Co Si Si Co Si Si Co Si Si Co Si Si Co Si Si Co Si Si Co Si Si Co Si Si Co Si Si Co Si Si Co Si Si Co Si Si", "substrate_atoms": 80, "positions_from_the_learned_potential_A": [[-6.42, 10.29, 7.2], [0.92, 7.6, 7.96], [-1.62, 4.16, 7.9], [-1.25, 6.55, 6.7], [2.86, 6.51, 9.54], [-4.61, 14.59, 9.22], [2.59, 3.72, 9.53], [0.02, 2.61, 9.53], [-1.17, 6.5, 11.76], [-1.22, 3.72, 11.78], [-6.36, 7.44, 11.78], [-6.29, 10.25, 11.8], [0.07, 2.81, 14.06], [2.69, 3.72, 14.08], [-10.28, 7.44, 14.08], [2.74, 6.5, 14.09], [-6.31, 10.22, 16.35], [-6.36, 7.44, 16.37], [-1.22, 3.72, 16.37], [-1.15, 6.53, 16.39], [2.77, 6.53, 18.65], [-4.89, 14.88, 18.67], [2.69, 3.72, 18.67], [0.05, 2.77, 18.69], [-1.17, 6.5, 20.95], [-1.22, 3.72, 20.97], [-6.36, 7.44, 20.97], [-6.29, 10.25, 20.99], [0.07, 2.81, 23.24], [2.69, 3.72, 23.26], [-4.89, 14.88, 23.26], [2.74, 6.5, 23.28], [-6.24, 10.06, 25.35], [-6.57, 7.3, 25.46], [-1.35, 3.75, 25.42], [-1.1, 6.52, 25.54], [2.71, 6.41, 27.81], [-9.06, 6.84, 28.58], [-7.36, 10.89, 27.74], [0.08, 2.82, 27.65], [1.42, 10.29, 7.2], [-6.92, 7.6, 7.96], [-4.07, 11.6, 7.9], [-3.69, 13.99, 6.7], [-4.97, 6.51, 9.54], [-2.17, 7.15, 9.22], [0.14, 11.16, 9.53], [-2.43, 10.05, 9.53], [-3.62, 13.94, 11.76], [-3.67, 11.16, 11.78], [1.47, 7.44, 11.78], [-3.84, 2.81, 11.8], [-2.37, 10.25, 14.06], [0.25, 11.16, 14.08], [-2.45, 7.44, 14.08], [-5.09, 6.5, 14.09], [1.52, 10.22, 16.35], [1.47, 7.44, 16.37], [-3.67, 11.16, 16.37], [-8.98, 6.53, 16.39], [-5.07, 6.53, 18.65], [-2.45, 7.44, 18.67], [0.25, 11.16, 18.67], [-2.4, 10.22, 18.69], [-3.62, 13.94, 20.95], [-3.67, 11.16, 20.97], [1.47, 7.44, 20.97], [-3.84, 2.81, 20.99], [-2.37, 10.25, 23.24], [0.25, 11.16, 23.26], [-2.45, 7.44, 23.26], [-5.09, 6.5, 23.28], [-3.97, 2.89, 25.67], [1.49, 7.6, 25.49], [-3.67, 11.15, 25.62], [-3.77, 13.94, 25.72], [-5.16, 6.97, 27.86], [-2.45, 6.93, 27.89], [-3.86, 3.14, 28.44], [-2.02, 9.91, 27.57], [-1.17, 6.87, 41.3], [0.18, 8.71, 41.23], [2.78, 8.75, 41.24], [1.48, 8.73, 39.36], [2.77, 6.85, 39.43], [0.12, 6.88, 39.43], [-1.16, 6.86, 37.53], [0.19, 8.7, 37.49], [2.79, 8.74, 37.49], [1.49, 8.73, 35.62], [2.77, 6.85, 35.62], [0.13, 6.88, 35.62], [-1.17, 6.87, 33.75], [0.2, 8.71, 33.76], [2.81, 8.74, 33.78], [1.54, 8.73, 31.91], [2.79, 6.84, 31.86], [0.16, 6.89, 31.91], [-1.1, 6.88, 30.05], [0.24, 8.67, 30.07], [2.82, 8.72, 30.07], [-6.31, 10.59, 41.3], [-4.96, 12.43, 41.23], [-2.36, 12.47, 41.24], [-3.66, 12.45, 39.36], [-2.37, 10.57, 39.43], [-5.02, 10.6, 39.43], [-6.3, 10.58, 37.53], [-4.95, 12.43, 37.49], [-2.35, 12.46, 37.49], [-3.65, 12.45, 35.62], [-2.37, 10.57, 35.62], [-5.01, 10.6, 35.62], [-6.3, 10.56, 33.76], [-4.95, 12.41, 33.76], [-2.33, 12.47, 33.77], [-3.63, 12.4, 31.91], [-2.33, 10.56, 31.77], [-5.02, 10.6, 31.86], [-6.35, 10.57, 30.0], [-4.94, 12.37, 30.02], [-2.39, 12.43, 30.02], [-1.09, 10.59, 41.3], [-5.12, 4.99, 41.23], [-2.52, 5.03, 41.24], [-3.82, 5.0, 39.36], [-2.54, 3.13, 39.43], [0.2, 10.6, 39.43], [-1.08, 10.58, 37.53], [-5.11, 4.98, 37.49], [-2.52, 5.02, 37.49], [-3.82, 5.0, 35.62], [-2.54, 3.13, 35.62], [0.21, 10.6, 35.62], [-1.09, 10.57, 33.69], [-5.11, 4.99, 33.73], [-2.54, 5.03, 33.73], [-3.84, 5.05, 31.8], [-2.53, 3.17, 31.81], [0.22, 10.6, 31.82], [-0.97, 10.62, 29.81], [-5.17, 5.05, 30.01], [-2.49, 5.11, 29.96], [4.05, 6.87, 41.3], [0.02, 1.27, 41.23], [-7.66, 8.75, 41.24], [-8.96, 8.73, 39.36], [-7.68, 6.85, 39.43], [-4.94, 14.32, 39.43], [4.06, 6.86, 37.53], [0.03, 1.26, 37.49], [-7.66, 8.74, 37.49], [-8.96, 8.73, 35.62], [-7.68, 6.85, 35.62], [-4.93, 14.32, 35.62], [4.05, 6.84, 33.73], [-0.0, 1.26, 33.78], [-7.66, 8.74, 33.76], [-9.01, 8.74, 31.91], [-7.71, 6.84, 31.87], [-4.93, 14.28, 31.86], [4.1, 6.87, 29.91], [-0.0, 1.24, 30.06], [-7.7, 8.76, 30.05], [-6.39, 6.87, 41.3], [-5.04, 8.71, 41.23], [-2.44, 8.75, 41.24], [-3.74, 8.73, 39.36], [-2.45, 6.85, 39.43], [-5.1, 6.88, 39.43], [-6.39, 6.86, 37.53], [-5.03, 8.7, 37.49], [-2.44, 8.74, 37.49], [-3.73, 8.73, 35.62], [-2.45, 6.85, 35.62], [-5.09, 6.88, 35.62], [-6.37, 6.88, 33.72], [-5.0, 8.71, 33.7], [-2.45, 8.74, 33.7], [-3.72, 8.72, 31.69], [-2.44, 6.84, 31.87], [-5.14, 6.91, 31.8], [-6.54, 6.84, 29.93], [-5.15, 8.73, 29.94], [-2.33, 8.73, 29.97], [-1.25, 3.15, 41.3], [0.1, 4.99, 41.23], [2.7, 5.03, 41.24], [1.4, 5.0, 39.36], [-7.59, 10.57, 39.43], [0.04, 3.16, 39.43], [-1.25, 3.14, 37.53], [0.11, 4.98, 37.49], [2.7, 5.02, 37.49], [1.41, 5.0, 35.62], [-7.59, 10.57, 35.62], [0.05, 3.16, 35.62], [-1.25, 3.17, 33.71], [0.11, 4.99, 33.74], [2.7, 5.0, 33.74], [1.41, 4.98, 31.82], [-7.6, 10.53, 31.89], [0.01, 3.16, 31.81], [-1.29, 3.15, 29.81], [0.04, 5.01, 30.06], [2.78, 5.03, 30.08]], "relaxed_positions_A": [[-6.42, 10.29, 7.2], [0.92, 7.6, 7.96], [-1.62, 4.16, 7.9], [-1.25, 6.55, 6.7], [2.86, 6.51, 9.54], [-4.61, 14.59, 9.22], [2.59, 3.72, 9.53], [0.02, 2.61, 9.53], [-1.17, 6.5, 11.76], [-1.22, 3.72, 11.78], [-6.36, 7.44, 11.78], [-6.29, 10.25, 11.8], [0.07, 2.81, 14.06], [2.69, 3.72, 14.08], [-10.28, 7.44, 14.08], [2.74, 6.5, 14.09], [-6.31, 10.22, 16.35], [-6.36, 7.44, 16.37], [-1.22, 3.72, 16.37], [-1.15, 6.53, 16.39], [2.77, 6.53, 18.65], [-4.89, 14.88, 18.67], [2.69, 3.72, 18.67], [0.05, 2.77, 18.69], [-1.17, 6.5, 20.95], [-1.22, 3.72, 20.97], [-6.36, 7.44, 20.97], [-6.29, 10.25, 20.99], [0.07, 2.81, 23.24], [2.69, 3.72, 23.26], [-4.89, 14.88, 23.26], [2.74, 6.5, 23.28], [-6.24, 10.05, 25.33], [-6.65, 7.3, 25.42], [-1.35, 3.73, 25.43], [-1.09, 6.51, 25.55], [2.65, 6.41, 27.85], [-9.07, 6.82, 28.58], [-7.32, 10.89, 27.74], [0.11, 2.76, 27.63], [1.42, 10.29, 7.2], [-6.92, 7.6, 7.96], [-4.07, 11.6, 7.9], [-3.69, 13.99, 6.7], [-4.97, 6.51, 9.54], [-2.17, 7.15, 9.22], [0.14, 11.16, 9.53], [-2.43, 10.05, 9.53], [-3.62, 13.94, 11.76], [-3.67, 11.16, 11.78], [1.47, 7.44, 11.78], [-3.84, 2.81, 11.8], [-2.37, 10.25, 14.06], [0.25, 11.16, 14.08], [-2.45, 7.44, 14.08], [-5.09, 6.5, 14.09], [1.52, 10.22, 16.35], [1.47, 7.44, 16.37], [-3.67, 11.16, 16.37], [-8.98, 6.53, 16.39], [-5.07, 6.53, 18.65], [-2.45, 7.44, 18.67], [0.25, 11.16, 18.67], [-2.4, 10.22, 18.69], [-3.62, 13.94, 20.95], [-3.67, 11.16, 20.97], [1.47, 7.44, 20.97], [-3.84, 2.81, 20.99], [-2.37, 10.25, 23.24], [0.25, 11.16, 23.26], [-2.45, 7.44, 23.26], [-5.09, 6.5, 23.28], [-3.97, 2.9, 25.67], [1.49, 7.62, 25.49], [-3.68, 11.14, 25.63], [-3.84, 13.94, 25.73], [-5.17, 7.02, 27.81], [-2.46, 6.88, 27.9], [-3.85, 3.14, 28.46], [-1.99, 9.94, 27.55], [-1.16, 6.86, 41.34], [0.19, 8.7, 41.27], [2.79, 8.74, 41.28], [1.49, 8.72, 39.4], [2.78, 6.84, 39.47], [0.13, 6.87, 39.47], [-1.15, 6.85, 37.57], [0.2, 8.7, 37.52], [2.8, 8.73, 37.53], [1.5, 8.72, 35.66], [2.78, 6.84, 35.66], [0.14, 6.87, 35.66], [-1.16, 6.87, 33.79], [0.21, 8.71, 33.78], [2.81, 8.73, 33.79], [1.54, 8.73, 31.92], [2.8, 6.84, 31.89], [0.16, 6.89, 31.93], [-1.09, 6.88, 30.07], [0.25, 8.66, 30.07], [2.81, 8.72, 30.07], [-6.3, 10.58, 41.34], [-4.95, 12.42, 41.27], [-2.35, 12.46, 41.28], [-3.65, 12.44, 39.4], [-2.36, 10.56, 39.47], [-5.01, 10.6, 39.47], [-6.29, 10.57, 37.57], [-4.94, 12.42, 37.52], [-2.34, 12.46, 37.53], [-3.64, 12.44, 35.66], [-2.36, 10.56, 35.66], [-5.0, 10.59, 35.66], [-6.29, 10.56, 33.78], [-4.93, 12.41, 33.77], [-2.33, 12.46, 33.77], [-3.63, 12.38, 31.9], [-2.31, 10.55, 31.79], [-5.02, 10.58, 31.87], [-6.34, 10.56, 30.01], [-4.95, 12.37, 30.01], [-2.37, 12.43, 30.02], [-1.08, 10.58, 41.34], [-5.11, 4.98, 41.27], [-2.51, 5.02, 41.28], [-3.81, 5.0, 39.4], [-2.52, 3.12, 39.47], [0.21, 10.6, 39.47], [-1.07, 10.57, 37.57], [-5.1, 4.97, 37.52], [-2.51, 5.01, 37.53], [-3.8, 5.0, 35.66], [-2.53, 3.12, 35.66], [0.22, 10.59, 35.66], [-1.07, 10.57, 33.73], [-5.09, 4.99, 33.74], [-2.52, 5.02, 33.75], [-3.8, 5.05, 31.82], [-2.51, 3.16, 31.83], [0.23, 10.6, 31.84], [-0.95, 10.63, 29.82], [-5.12, 5.05, 30.01], [-2.48, 5.12, 29.95], [4.06, 6.86, 41.34], [0.03, 1.26, 41.27], [-7.65, 8.74, 41.28], [-8.95, 8.72, 39.4], [-7.66, 6.84, 39.47], [-4.93, 14.32, 39.47], [4.07, 6.85, 37.57], [0.04, 1.25, 37.52], [-7.65, 8.73, 37.53], [-8.94, 8.72, 35.66], [-7.67, 6.84, 35.66], [-4.92, 14.32, 35.66], [4.07, 6.84, 33.77], [0.02, 1.26, 33.78], [-7.66, 8.72, 33.77], [-8.99, 8.74, 31.88], [-7.7, 6.83, 31.88], [-4.93, 14.27, 31.88], [4.08, 6.86, 29.94], [-0.01, 1.22, 30.05], [-7.66, 8.73, 30.06], [-6.38, 6.86, 41.34], [-5.03, 8.7, 41.27], [-2.43, 8.74, 41.28], [-3.73, 8.72, 39.4], [-2.44, 6.84, 39.47], [-5.09, 6.87, 39.47], [-6.38, 6.85, 37.57], [-5.02, 8.7, 37.52], [-2.42, 8.73, 37.53], [-3.72, 8.72, 35.66], [-2.44, 6.84, 35.66], [-5.08, 6.87, 35.66], [-6.36, 6.87, 33.75], [-4.98, 8.7, 33.71], [-2.45, 8.74, 33.71], [-3.7, 8.71, 31.69], [-2.41, 6.85, 31.9], [-5.14, 6.9, 31.81], [-6.51, 6.82, 29.92], [-5.12, 8.72, 29.92], [-2.31, 8.74, 29.94], [-1.24, 3.14, 41.34], [0.11, 4.98, 41.27], [2.71, 5.02, 41.28], [1.41, 5.0, 39.4], [-7.58, 10.56, 39.47], [0.05, 3.15, 39.47], [-1.24, 3.13, 37.57], [0.12, 4.97, 37.52], [2.72, 5.01, 37.53], [1.42, 5.0, 35.66], [-7.58, 10.56, 35.66], [0.06, 3.15, 35.66], [-1.24, 3.15, 33.74], [0.12, 4.99, 33.77], [2.71, 4.99, 33.76], [1.41, 4.98, 31.85], [-7.59, 10.54, 31.92], [0.01, 3.15, 31.83], [-1.29, 3.16, 29.79], [0.05, 5.01, 30.1], [2.78, 5.01, 30.12]], "largest_force_eV_per_A": 0.024}, "notes_on_the_results": {"warnings": ["The Fermi level has reached r²SCAN's own conduction band, whose carriers hold it back, so the barriers are less sure. The edges are read just behind the relaxed atoms.", "The joined cell has rearranged, moving an atom of Ag in AgInTe₂ by 1.5 Å, and another search could end elsewhere.", "The crystals have begun to react or mix, and the values include that. These atoms have lost at least half of their shortest bonds to their own crystal, and are bonded to the other: 1 Ag of AgInTe₂ (from Te to Si) and 1 In of AgInTe₂ (from Te to Si)."]}, "run_times": ["structure search with the learned potential PET-MAD and D3 (206 atoms): 563 s on 16 vCPUs (AMD EPYC).", "r²SCAN+rVV10 potentials and edges of a bulk crystal in our DFT code (8 atoms): 6 s on 16 vCPUs (AMD EPYC).", "HSE06 band edges of a bulk crystal in our DFT code (8 atoms): 16 s on 16 vCPUs (AMD EPYC).", "r²SCAN+rVV10 relaxation of a slab in our DFT code, 3 runs (80 to 206 atoms): 119 to 713 s each on 16 vCPUs (AMD EPYC).", "r²SCAN+rVV10 single point of a slab in our DFT code (206 atoms): 775 s on 60 vCPUs (Intel Xeon).", "r²SCAN+rVV10 single point of a slab in our DFT code, 2 runs (80 to 126 atoms): 108 to 203 s each on 16 vCPUs (AMD EPYC)."]}